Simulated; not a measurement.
{"series": "Core-level shifts of Mg in monoclinic ZrO₂", "what_changes": "its site, its partner and the charge", "about": "These values are gathered from the members' own records, and the series may have further members that aren't given here. A pair of members is compared in the methods that have both. The methods disagree on it if two put it in opposite orders, each by more than any stated margin, and it's otherwise too close to tell if one is within that margin. Signs are counted likewise. A percentage is null where the mean size is within the margin. Agreement between methods doesn't show that they're right.", "quantities": [{"quantity": "its Mg 2p shift, against the line of Mg_Zr(-2) in the same crystal, in eV", "methods_and_checks": ["Each is a ΔSCF shift in VASP, with a whole core hole, on r²SCAN's structure in a cell of 144 sites, and is positive for a higher binding energy. A small v is a vacancy. This method missed its lab check: r²SCAN's shifts of hosts' atoms were a mean 56% off those measured for the same bonds at surfaces, at interfaces and in films, mostly too large at charged defects and too small at neutral ones, and its shifts of guests were 89% off. That of Si–H in silicon had the wrong sign, and no metal's line was checked. In our test on one pair of gas molecules, the frozen core of this PAW file for Mg made the Mg 2p shift 13% larger than all-electron ΔSCF's in PySCF."], "members": [{"member": "C_O–Mg_Zr(+2)", "note": "The Mg has 6 O at 1.96 to 2.45 Å and 1 C at 2.35 Å. The empty site of O is of kind 2 of 2, which has 3 Zr at 2.05 to 2.16 Å in the perfect crystal.", "r²SCAN": 0.94, "HSE06": 0.99, "PBEsol": 0.89}, {"member": "C_O–Mg_Zr(-2)", "note": "The Mg has 6 O at 2.03 to 2.32 Å. The empty site of O is of kind 2 of 2, which has 3 Zr at 2.05 to 2.16 Å in the perfect crystal.", "r²SCAN": 0.11, "HSE06": 0.13, "PBEsol": 0.11}, {"member": "Cl_O–Mg_Zr(+3)", "note": "The Mg has 5 O at 1.94 to 2.18 Å and 1 Cl at 2.44 Å. The empty site of O is of kind 2 of 2, which has 3 Zr at 2.05 to 2.16 Å in the perfect crystal.", "r²SCAN": 0.96, "HSE06": 1.03, "PBEsol": 0.89}, {"member": "Cl_O–Mg_Zr(-1)", "note": "The Mg has 5 O at 1.95 to 2.24 Å and 1 Cl at 2.32 Å. The site of O that holds Cl is of kind 2 of 2, which has 3 Zr at 2.05 to 2.16 Å in the perfect crystal.", "r²SCAN": -0.09, "HSE06": -0.09, "PBEsol": -0.09}, {"member": "F_O–Mg_Zr(-1)", "note": "The Mg has 6 O at 2.02 to 2.51 Å and 1 F at 2.17 Å. The site of O that holds F is of kind 2 of 2, which has 3 Zr at 2.05 to 2.16 Å in the perfect crystal.", "r²SCAN": 0.39, "HSE06": 0.42, "PBEsol": 0.38}, {"member": "Ge_Zr–Mg_Zr(-2)", "note": "The Mg has 7 O at 2.09 to 2.65 Å.", "r²SCAN": 0.24, "HSE06": 0.26, "PBEsol": 0.24}, {"member": "Hf_Zr–Mg_Zr(-2)", "note": "The Mg has 7 O at 2.02 to 2.52 Å.", "r²SCAN": 0.02, "HSE06": 0.02, "PBEsol": 0.02}, {"member": "Hf_Zr–Mg_Zr(0)", "note": "The Mg has 7 O at 2.03 to 2.35 Å.", "r²SCAN": 0.44, "HSE06": 0.48, "PBEsol": 0.42}, {"member": "Mg_Zr(0)", "note": "The Mg has 7 O at 2.04 to 2.36 Å.", "r²SCAN": 0.46, "HSE06": 0.5, "PBEsol": 0.43}, {"member": "Mg_Zr–H_i(-1)", "note": "The Mg has 7 O at 2.07 to 2.54 Å and 1 H at 2.11 Å.", "r²SCAN": 0.29, "HSE06": 0.31, "PBEsol": 0.27}, {"member": "Mg_Zr–Mg_Zr(-2), its first Mg", "note": "The Mg has 7 O at 2.03 to 2.34 Å.", "r²SCAN": 0.2, "HSE06": 0.22, "PBEsol": 0.17}, {"member": "Mg_Zr–Mg_Zr(-2), its second Mg", "note": "The Mg has 6 O at 2.06 to 2.34 Å.", "r²SCAN": 0.09, "HSE06": 0.1, "PBEsol": 0.1}, {"member": "Mg_Zr–N_O(+3)", "note": "The Mg has 6 O at 1.96 to 2.24 Å. The empty site of O is of kind 2 of 2, which has 3 Zr at 2.05 to 2.16 Å in the perfect crystal.", "r²SCAN": 1.03, "HSE06": 1.12, "PBEsol": 0.98}, {"member": "Mg_Zr–Nb_Zr(-1)", "note": "The Mg has 7 O at 2.08 to 2.48 Å.", "r²SCAN": 0.3, "HSE06": 0.31, "PBEsol": 0.28}, {"member": "Mg_Zr–Sc_Zr(-1)", "note": "The Mg has 7 O at 2.04 to 2.32 Å.", "r²SCAN": 0.33, "HSE06": 0.36, "PBEsol": 0.3}, {"member": "Mg_Zr–Si_Zr(-2)", "note": "The Mg has 7 O at 2.01 to 2.43 Å and 1 Si at 2.87 Å.", "r²SCAN": 0.04, "HSE06": 0.05, "PBEsol": 0.02}, {"member": "Mg_Zr–Ta_Zr(-1)", "note": "The Mg has 7 O at 2.01 to 2.61 Å.", "r²SCAN": 0.15, "HSE06": 0.16, "PBEsol": 0.14}, {"member": "Mg_Zr–Ti_Zr(-2)", "note": "The Mg has 7 O at 2.08 to 2.53 Å.", "r²SCAN": 0.16, "HSE06": 0.17, "PBEsol": 0.15}, {"member": "Mg_Zr–Ti_Zr(0)", "note": "The Mg has 7 O at 2.02 to 2.38 Å.", "r²SCAN": 0.65, "HSE06": 0.7, "PBEsol": 0.61}, {"member": "Mg_Zr–Y_Zr(-1)", "note": "The Mg has 7 O at 2.04 to 2.30 Å.", "r²SCAN": 0.37, "HSE06": 0.4, "PBEsol": 0.34}, {"member": "Mg_Zr–v_O(-2)", "note": "The Mg has 6 O at 2.02 to 2.43 Å. The empty site of O is of kind 1 of 2, which has 4 Zr at 2.15 to 2.27 Å in the perfect crystal.", "r²SCAN": -0.17, "HSE06": -0.17, "PBEsol": -0.17}, {"member": "Mg_Zr–v_O(0)", "note": "The Mg has 6 O at 2.03 to 2.28 Å. The empty site of O is of kind 2 of 2, which has 3 Zr at 2.05 to 2.16 Å in the perfect crystal.", "r²SCAN": 0.39, "HSE06": 0.41, "PBEsol": 0.38}], "agreement": {"margin": 0.1, "all methods": {"on_each_member's_sign": {"agree": 18, "disagree": 0, "too_close_to_tell": 4}, "on_each_pair's_order": {"agree": 181, "disagree": 0, "too_close_to_tell": 50}}, "HSE06 against r²SCAN": {"on_each_member's_sign": {"agree": 18, "disagree": 0, "too_close_to_tell": 4}, "on_each_pair's_order": {"agree": 183, "disagree": 0, "too_close_to_tell": 48}, "mean_difference": 0.0264, "mean_absolute_difference_as_percent_of_the_mean_size": 7.4, "mean_absolute_difference_in_changes_between_members_as_percent_of_their_mean_size": 6.9}, "PBEsol against r²SCAN": {"on_each_member's_sign": {"agree": 18, "disagree": 0, "too_close_to_tell": 4}, "on_each_pair's_order": {"agree": 181, "disagree": 0, "too_close_to_tell": 50}, "mean_difference": -0.02, "mean_absolute_difference_as_percent_of_the_mean_size": 5.9, "mean_absolute_difference_in_changes_between_members_as_percent_of_their_mean_size": 6.2}}}]}